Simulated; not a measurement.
{"formula": "Sr3ScAs3", "space_group": "Pnma", "property": "Bader charges", "method": {"name": "r²SCAN+rVV10, with Bader's analysis of the density", "program": "our DFT code", "known_error": "In our tests on over 100 crystals, our DFT code's and VASP's mean charges of an element differed by 0.01 e in the median, and by about 0.3 e at most, in perchlorates, where our DFT code's match a calculation with all the electrons."}, "notes": ["A Bader charge is not an oxidation state: in a salt it's usually smaller, and in an alloy it also counts how the atoms share the space.", "Our own script averages the atoms' charges, and gives any maximum of the density on a bond between two like atoms of a non-metal or metalloid to those atoms.", "The remaining notes are on the crystal's structure and ground state.", "The gap in r²SCAN+rVV10 is typically 20 to 30% too narrow, by our tests."], "values": {"mean_charges_e": {"Sr": 1.41, "Sc": 1.59, "As": -1.95}, "mean_basin_volumes_Å3": {"Sr": 20.8, "Sc": 12.9, "As": 43.7}}, "structure": {"cell": {"a": 12.827, "b": 4.489, "c": 14.332}, "sites": [["Sr", "4c", 0.0724, 0.25, 0.1], ["Sr", "4c", 0.2698, 0.25, 0.2905], ["Sr", "4c", 0.3496, 0.25, -0.0012], ["Sc", "4c", 0.0502, 0.25, 0.7033], ["As", "4c", 0.0408, 0.25, 0.3555], ["As", "4c", 0.0993, 0.25, 0.8828], ["As", "4c", 0.24, 0.25, 0.6301]], "relaxed_in": "r²SCAN+rVV10", "starting_structure": "a guess, made by putting other elements into another crystal's structure, and relaxing or resizing it with learned potentials"}, "ground_state": {"method": "r²SCAN+rVV10", "program": "our DFT code", "energy_above_hull_meV_per_atom": 0, "magnetic_order": "none"}, "run_times": {"this_property": ["Our DFT code, r²SCAN+rVV10 single point with Bader charges (28 atoms, 60 k-points): 38 s on 16 vCPUs (AMD EPYC)."]}}